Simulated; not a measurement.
{"series": "Competing phases: perovskite BaTiO₃ with 4 Sr for Ba in 8 formula units, made neutral, with its cations in a quasi-random order, stress-free", "what_changes": "what makes it neutral", "about": "These values are gathered from the members' own records, and the series may have further members that aren't given here. A pair of members is compared in the methods that have both. The methods disagree on it if two put it in opposite orders, each by more than any stated margin, and it's otherwise too close to tell if one is within that margin. Signs are counted likewise. A percentage is null where the mean size is within the margin. Agreement between methods doesn't show that they're right.", "quantities": [{"quantity": "its energy over the compounds into which it could split, in meV per formula unit", "methods_and_checks": ["DFT in VASP at 0 K, in small ordered cells, from structures that the learned potential PET-MAD proposed. Each functional has its own relaxations, but for HSE06, which is on the r²SCAN+rVV10 structures. For such cells it has no check against measurements. A doped cell is one arrangement in one shape of cell, either of which can decide the sign of a change."], "members": [{"member": "4 Hf for Ti", "note": "As the cell repeats, its added Sr and Hf atoms form an endless network of sites under 4 Å apart.", "r²SCAN+rVV10": 39.0, "PBEsol": 54.9, "LDA": 65.0, "HSE06": 32.7}, {"member": "4 Zr for Ti", "note": "As the cell repeats, its added Sr and Zr atoms form an endless network of sites under 4 Å apart.", "r²SCAN+rVV10": 46.5, "PBEsol": 57.4, "LDA": 70.3, "HSE06": 36.7}], "agreement": {"margin": 1.5, "all methods": {"on_each_member's_sign": {"agree": 2, "disagree": 0}, "on_each_pair's_order": {"agree": 1, "disagree": 0}}, "PBEsol against r²SCAN+rVV10": {"on_each_member's_sign": {"agree": 2, "disagree": 0}, "on_each_pair's_order": {"agree": 1, "disagree": 0}, "mean_difference": 13.4, "mean_absolute_difference_as_percent_of_the_mean_size": 31.3, "mean_absolute_difference_in_changes_between_members_as_percent_of_their_mean_size": 66.7}, "LDA against r²SCAN+rVV10": {"on_each_member's_sign": {"agree": 2, "disagree": 0}, "on_each_pair's_order": {"agree": 1, "disagree": 0}, "mean_difference": 24.9, "mean_absolute_difference_as_percent_of_the_mean_size": 58.2, "mean_absolute_difference_in_changes_between_members_as_percent_of_their_mean_size": 29.3}, "HSE06 against r²SCAN+rVV10": {"on_each_member's_sign": {"agree": 2, "disagree": 0}, "on_each_pair's_order": {"agree": 1, "disagree": 0}, "mean_difference": -8.05, "mean_absolute_difference_as_percent_of_the_mean_size": 18.8, "mean_absolute_difference_in_changes_between_members_as_percent_of_their_mean_size": 46.7}}}]}